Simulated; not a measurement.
{"material": "Fm-3m PbTe(110) on Pm-3m SrTiO₃(110)", "family": "junctions of semiconductors and insulators", "design": {"substrate": "SrTiO3", "film": "PbTe", "fit": 1}, "method": "One abrupt interface between two stoichiometric slabs in vacuum, at 0 K, with the film strained to the substrate. Indices are on the axes of each space group's standard setting. Each crystal was relaxed beforehand in r²SCAN+rVV10 in VASP. The learned potential PET-MAD ranked its faces and endings, and with D3 chose the arrangement, and but for magnetic metals and some other magnets set the film's thinning and inner displacements and each slab's far face, which DFT holds as they are. r²SCAN+rVV10 in our DFT code (PAW, 480 eV, dipole correction) relaxed up to 6 Å on each side of the interface, and the same atoms of each slab alone, for up to three pairs of endings. The values are those of the pair with the highest work of separation less the cost of its two cuts, which is the potential's less what the bare slabs gain in DFT. Band edges are those of the unstrained bulk crystals in HSE06, plus any spin–orbit shift, lined up by the atoms' potentials in each slab's middle, and followed to the interface along any field there. The spin–orbit shifts of PbTe are HSE06's own, on that build. They're how far the whole zone's edges move, against the mean potential, when the coupling is turned on. The spin–orbit shifts of SrTiO₃ are from r²SCAN in VASP.", "check_against_measurements": {"summary": "The valence offsets were compared with published measurements on 103 pairs, whatever face was measured, and the conduction offsets on 40, many of them derived from measured gaps. They were 0.91 and 0.93 eV off (root mean square). Half of the valence offsets were within 0.38 eV, but 19 missed by over 1 eV, and the worst by 3.9 eV. Sorted afterwards, those with a face that is said to be made neutral by a partly filled plane, or with a warning of a field, did no better than predicting no change, and those with a gap of over 6 eV were about 1.2 eV off. The work and the dipole are unchecked. About a fifth of the library was added after this comparison: most of its magnets, ordered alloys and semimetals, every crystal of over 24 atoms, and those with Pr, Nd or a noble gas.", "properties": {"valence offset": {"bar": "missed, with a mean error in a change of 0.92 eV, against a bar of 0.35 and 1.76 for predicting no change", "least_change_taken_as_resolved": "0.95 eV"}, "conduction offset": {"bar": "missed, with a mean error in a change of 0.70 eV, against a bar of 0.35 and 1.42 for predicting no change", "least_change_taken_as_resolved": "0.95 eV"}}}, "known_limit": "Our DFT code often warns that a k-mesh, which is shifted off Γ, lacks the crystal's symmetry. For 107 bulk crystals with that warning, the HSE06 gaps were within 0.1 eV of VASP's. Its effect on the slabs is untested.", "warnings": ["Nothing tests how far the two crystals would react in time, or whether this interface could be grown. Other faces, endings or oxygen contents can give very different values."], "caution": "Some of these results are doubtful; see the notes after them.", "substrate": {"formula": "SrTiO3", "space_group": "Pm-3m", "lattice_lengths_A": [3.902, 3.902, 3.902], "face": "(110)", "cells_in_the_ending": 1, "outer_planes_before_relaxing": "O, SrTiO at 1.4 Å, O₂ at 2.8 Å (the cut goes through a plane of O₂, and leaves it partly filled, with O)", "on_the_relaxed_bare_face": "each element's outermost atom lies at a depth of 0.0 Å for O, 1.0 Å for Ti and 1.0 Å for Sr", "hse06_gap_eV": 3.34, "r2scan_rvv10_gap_without_spin_orbit_coupling_eV": 2.27, "spin_orbit_coupling_included": true, "bare_ionisation_energy_eV": 7.16, "bare_electron_affinity_eV": 3.83}, "film": {"formula": "PbTe", "space_group": "Fm-3m", "lattice_lengths_A": [6.508, 6.508, 6.508], "face": "(110)", "cells_in_the_ending": 1, "outer_planes_before_relaxing": "PbTe, PbTe at 2.3 Å", "on_the_relaxed_bare_face": "each element's outermost atom lies at a depth of 0.0 Å for Te and 0.1 Å for Pb", "note": "The lattice lengths are the unstrained crystal's, and the bare levels the strained film's.", "hse06_gap_eV": 0.2, "r2scan_rvv10_gap_without_spin_orbit_coupling_eV": 1.03, "spin_orbit_coupling_included": true, "bare_ionisation_energy_eV": 4.83, "bare_electron_affinity_eV": 4.62}, "fit": "2 cells of PbTe(110) on 3 of SrTiO₃(110), with [001] along [1-11], in 64.6 Å² and 145 atoms; the film is strained by +3.9% and +3.9% in the plane and −2.9% along its normal", "values": {"valence_offset_eV": 2.7, "conduction_offset_eV": -0.44, "work_of_separation_J_per_m2": 0.72, "shortest_distance_across_A": 2.33, "interface_dipole_eV": 0.36, "alignment": "straddling (type I), with the lower conduction edge in PbTe and the higher valence edge in PbTe"}, "standard_errors": {}, "definitions": {"valence_offset_eV": "The film's valence edge less the substrate's.", "conduction_offset_eV": "The film's conduction edge less the substrate's.", "work_of_separation_J_per_m2": "The energy to part the interface into two relaxed slabs, with the film still strained.", "shortest_distance_across_A": "The shortest distance between an atom of the substrate and one of the film.", "interface_dipole_eV": "How far joining raises the film's levels against the substrate's, from where a common vacuum level puts them."}, "search": ["the learned potential PET-MAD, with D3's dispersion, relaxed 32 placings, and has a work of separation of 0.75 J/m² for this one", "SrTiO₃ ends, before relaxing and in one cell of its face, in O, SrTiO at 1.4 Å, O₂ at 2.8 Å (the cut goes through a plane of O₂, and leaves it partly filled, with O)", "PbTe ends, before relaxing and in one cell of its face, in PbTe, PbTe at 2.3 Å"], "other_endings": [], "bonding": "shortest distance across 2.33 Å (Pb–O, the film's atom first); contacts within 1.17 times their covalent radii and 0.7 Å of both atoms' shortest: Pb–O 3.1 per nm² at 2.33–2.45 Å, Te–Ti 3.1 per nm² at 3.12–3.42 Å, Te–Sr 6.2 per nm² at 3.37–3.79 Å", "structure": {"cell_A": [[3.902, 5.518, 0.0], [-7.804, 5.518, 0.0], [0.0, 0.0, 53.76]], "symbols": "O Sr Ti O O O Sr Ti O O O Sr Ti O O O Sr Ti O O O Sr Ti O O O Sr Ti O O O Sr Ti O O O Sr Ti O O O Sr Ti O O O Sr Ti O O O Sr Ti O O O Sr Ti O O O Sr Ti O O O Sr Ti O O O Sr Ti O O O Sr Ti O O O Sr Ti O O O Sr Ti O O O Sr Ti O O O Sr Ti O O O Sr Ti O O Pb Te Pb Te Pb Te Pb Te Pb Te Pb Te Pb Te Pb Te Pb Te Pb Te Pb Te Pb Te Pb Te Pb Te Pb Te Pb Te Pb Te Pb Te Pb Te Pb Te", "substrate_atoms": 105, "positions_from_the_learned_potential_A": [[-5.85, 4.44, 6.56], [-3.9, 5.59, 7.64], [-1.95, 8.55, 7.59], [-3.9, 8.12, 7.47], [-1.95, 6.72, 8.88], [-1.95, 9.48, 9.14], [-3.9, 8.31, 10.41], [-1.95, 5.58, 10.37], [-3.9, 5.5, 10.37], [-5.85, 4.14, 11.76], [-1.95, 6.9, 11.76], [-3.9, 5.52, 13.14], [-1.95, 8.28, 13.14], [-3.9, 8.28, 13.14], [-1.95, 6.9, 14.52], [-5.85, 4.14, 14.52], [-3.9, 8.28, 15.9], [-1.95, 5.52, 15.9], [-3.9, 5.52, 15.9], [-5.85, 4.14, 17.28], [-1.95, 6.9, 17.28], [-3.9, 5.52, 18.66], [-1.95, 8.28, 18.66], [-3.9, 8.28, 18.66], [-1.93, 6.91, 20.11], [-5.85, 4.16, 20.01], [-3.88, 8.27, 21.38], [-1.94, 5.51, 21.5], [-3.92, 5.53, 21.44], [-2.01, 9.54, 22.7], [-1.88, 6.75, 22.95], [-3.97, 5.46, 24.13], [-1.98, 8.4, 24.1], [-3.91, 7.96, 24.13], [-2.23, 9.58, 25.44], [1.95, 4.44, 6.56], [0.0, 0.07, 7.64], [1.95, 3.03, 7.59], [0.0, 2.6, 7.47], [-5.85, 6.72, 8.88], [1.95, 3.96, 9.14], [0.0, 2.79, 10.41], [-5.85, 5.58, 10.37], [-3.9, 11.02, 10.37], [1.95, 4.14, 11.76], [-5.85, 6.9, 11.76], [0.0, 0.0, 13.14], [1.95, 2.76, 13.14], [0.0, 2.76, 13.14], [-5.85, 6.9, 14.52], [1.95, 4.14, 14.52], [0.0, 2.76, 15.9], [-5.85, 5.52, 15.9], [0.0, 0.0, 15.9], [1.95, 4.14, 17.28], [-5.85, 6.9, 17.28], [0.0, 0.0, 18.66], [1.95, 2.76, 18.66], [0.0, 2.76, 18.66], [-5.85, 6.95, 20.1], [1.95, 4.16, 20.0], [0.0, 2.78, 21.41], [-5.85, 5.58, 21.4], [-0.02, 0.02, 21.37], [2.05, 4.04, 22.69], [-5.92, 6.72, 22.92], [-0.02, 0.11, 24.1], [2.04, 2.91, 24.19], [0.01, 2.82, 24.09], [2.18, 4.25, 25.33], [-1.95, 4.44, 6.56], [0.0, 5.59, 7.64], [-1.95, 3.03, 7.59], [0.0, 8.12, 7.47], [1.95, 6.72, 8.88], [-1.95, 3.96, 9.14], [-3.9, 2.79, 10.41], [1.95, 5.58, 10.37], [0.0, 5.5, 10.37], [-1.95, 4.14, 11.76], [-1.95, 1.38, 11.76], [0.0, 5.52, 13.14], [-1.95, 2.76, 13.14], [-3.9, 2.76, 13.14], [-1.95, 1.38, 14.52], [-1.95, 4.14, 14.52], [-3.9, 2.76, 15.9], [1.95, 5.52, 15.9], [0.0, 5.52, 15.9], [-1.95, 4.14, 17.28], [-1.95, 1.38, 17.28], [0.0, 5.52, 18.66], [-1.95, 2.76, 18.66], [-3.9, 2.76, 18.66], [1.92, 6.88, 20.04], [-1.95, 4.1, 20.09], [-3.9, 2.77, 21.39], [1.97, 5.49, 21.33], [0.02, 5.44, 21.47], [-2.06, 4.15, 22.89], [1.94, 6.88, 22.78], [0.15, 5.49, 24.13], [-1.89, 2.64, 24.14], [-0.07, 8.28, 24.27], [-2.0, 1.45, 25.48], [0.08, 3.31, 47.02], [2.03, 6.05, 47.2], [-3.82, 10.2, 45.18], [-5.77, 7.43, 45.06], [0.08, 3.3, 42.63], [2.03, 6.06, 42.63], [-3.82, 10.2, 40.4], [-5.77, 7.44, 40.4], [0.08, 3.3, 38.17], [2.03, 6.06, 38.17], [-3.82, 10.2, 35.94], [-5.77, 7.44, 35.94], [0.08, 3.3, 33.7], [2.03, 6.06, 33.7], [-3.82, 10.2, 31.47], [-5.77, 7.44, 31.47], [0.07, 3.14, 29.0], [2.01, 6.16, 29.23], [-3.88, 9.73, 27.16], [-6.11, 6.95, 26.93], [-3.82, 6.07, 47.02], [-1.87, 8.81, 47.2], [0.08, 7.44, 45.18], [-1.87, 4.67, 45.06], [-3.82, 6.06, 42.63], [-1.87, 8.82, 42.63], [0.08, 7.44, 40.4], [-1.87, 4.68, 40.4], [-3.82, 6.06, 38.17], [-1.87, 8.82, 38.17], [0.08, 7.44, 35.94], [-1.87, 4.68, 35.94], [-3.82, 6.06, 33.7], [-1.87, 8.82, 33.7], [0.08, 7.44, 31.47], [-1.87, 4.68, 31.47], [-3.95, 5.92, 29.11], [-1.81, 8.83, 29.38], [0.4, 7.68, 27.06], [-1.87, 4.83, 26.75]], "relaxed_positions_A": [[-5.85, 4.44, 6.56], [-3.9, 5.59, 7.64], [-1.95, 8.55, 7.59], [-3.9, 8.12, 7.47], [-1.95, 6.72, 8.88], [-1.95, 9.48, 9.14], [-3.9, 8.31, 10.41], [-1.95, 5.58, 10.37], [-3.9, 5.5, 10.37], [-5.85, 4.14, 11.76], [-1.95, 6.9, 11.76], [-3.9, 5.52, 13.14], [-1.95, 8.28, 13.14], [-3.9, 8.28, 13.14], [-1.95, 6.9, 14.52], [-5.85, 4.14, 14.52], [-3.9, 8.28, 15.9], [-1.95, 5.52, 15.9], [-3.9, 5.52, 15.9], [-5.85, 4.14, 17.28], [-1.95, 6.9, 17.28], [-3.9, 5.52, 18.66], [-1.95, 8.28, 18.66], [-3.9, 8.28, 18.66], [-1.94, 6.92, 20.09], [-5.86, 4.17, 19.99], [-3.88, 8.26, 21.39], [-1.94, 5.51, 21.51], [-3.92, 5.54, 21.42], [-1.99, 9.53, 22.67], [-1.88, 6.75, 22.93], [-3.98, 5.47, 24.16], [-1.98, 8.41, 24.1], [-3.91, 7.98, 24.11], [-2.21, 9.65, 25.38], [1.95, 4.44, 6.56], [0.0, 0.07, 7.64], [1.95, 3.03, 7.59], [0.0, 2.6, 7.47], [-5.85, 6.72, 8.88], [1.95, 3.96, 9.14], [0.0, 2.79, 10.41], [-5.85, 5.58, 10.37], [-3.9, 11.02, 10.37], [1.95, 4.14, 11.76], [-5.85, 6.9, 11.76], [0.0, 0.0, 13.14], [1.95, 2.76, 13.14], [0.0, 2.76, 13.14], [-5.85, 6.9, 14.52], [1.95, 4.14, 14.52], [0.0, 2.76, 15.9], [-5.85, 5.52, 15.9], [0.0, 0.0, 15.9], [1.95, 4.14, 17.28], [-5.85, 6.9, 17.28], [0.0, 0.0, 18.66], [1.95, 2.76, 18.66], [0.0, 2.76, 18.66], [-5.85, 6.95, 20.08], [1.95, 4.17, 19.97], [-0.0, 2.77, 21.41], [-5.85, 5.58, 21.41], [-0.01, 0.01, 21.36], [2.04, 4.03, 22.66], [-5.91, 6.71, 22.9], [-0.02, 0.13, 24.13], [2.03, 2.92, 24.2], [0.01, 2.82, 24.08], [2.16, 4.27, 25.28], [-1.95, 4.44, 6.56], [0.0, 5.59, 7.64], [-1.95, 3.03, 7.59], [0.0, 8.12, 7.47], [1.95, 6.72, 8.88], [-1.95, 3.96, 9.14], [-3.9, 2.79, 10.41], [1.95, 5.58, 10.37], [0.0, 5.5, 10.37], [-1.95, 4.14, 11.76], [-1.95, 1.38, 11.76], [0.0, 5.52, 13.14], [-1.95, 2.76, 13.14], [-3.9, 2.76, 13.14], [-1.95, 1.38, 14.52], [-1.95, 4.14, 14.52], [-3.9, 2.76, 15.9], [1.95, 5.52, 15.9], [0.0, 5.52, 15.9], [-1.95, 4.14, 17.28], [-1.95, 1.38, 17.28], [0.0, 5.52, 18.66], [-1.95, 2.76, 18.66], [-3.9, 2.76, 18.66], [1.93, 6.88, 20.02], [-1.95, 4.11, 20.06], [-3.89, 2.76, 21.4], [1.97, 5.49, 21.34], [0.02, 5.45, 21.44], [-2.05, 4.14, 22.85], [1.94, 6.88, 22.78], [0.15, 5.49, 24.13], [-1.9, 2.64, 24.15], [-0.06, 8.28, 24.25], [-1.99, 1.44, 25.47], [0.06, 3.25, 47.01], [2.01, 5.99, 47.18], [-3.85, 10.13, 45.16], [-5.8, 7.37, 45.05], [0.06, 3.24, 42.62], [2.01, 6.0, 42.62], [-3.85, 10.14, 40.39], [-5.8, 7.38, 40.39], [0.06, 3.24, 38.15], [2.01, 6.0, 38.15], [-3.85, 10.14, 35.92], [-5.8, 7.38, 35.92], [0.06, 3.24, 33.69], [2.01, 6.0, 33.69], [-3.85, 10.14, 31.45], [-5.8, 7.38, 31.45], [0.1, 3.14, 29.08], [2.0, 6.09, 29.21], [-3.85, 9.78, 27.2], [-6.0, 7.02, 26.97], [-3.84, 6.01, 47.01], [-1.9, 8.75, 47.18], [0.06, 7.37, 45.16], [-1.9, 4.61, 45.05], [-3.85, 6.0, 42.62], [-1.89, 8.76, 42.62], [0.06, 7.38, 40.39], [-1.89, 4.62, 40.39], [-3.85, 6.0, 38.15], [-1.89, 8.76, 38.15], [0.06, 7.38, 35.92], [-1.89, 4.62, 35.92], [-3.85, 6.0, 33.69], [-1.89, 8.76, 33.69], [0.06, 7.38, 31.45], [-1.89, 4.62, 31.45], [-3.93, 5.89, 29.17], [-1.88, 8.72, 29.34], [0.39, 7.64, 27.1], [-1.86, 4.85, 26.76]], "largest_force_eV_per_A": 0.022}, "notes_on_the_results": {"warnings": ["SrTiO₃'s bare levels, and so the dipole, are those of its partly filled plane, and may be far from a real surface's. So may the line-up, where the crystals hardly bond.", "Spin–orbit coupling may close or invert PbTe's gap, so its edges may be out by a few tenths of an eV.", "The joined cell has rearranged, moving an atom of O in SrTiO₃ by 2.7 Å, and another search could end elsewhere.", "The comparison with measurements had no search of the whole zone, and took every spin–orbit shift from r²SCAN, so it doesn't test how the edges of PbTe are found here."]}, "run_times": ["structure search with the learned potential PET-MAD and D3 (145 atoms): 353 s on 16 vCPUs (AMD EPYC).", "r²SCAN+rVV10 potentials and edges of a bulk crystal in our DFT code, 2 runs (2 to 5 atoms): 4 to 8 s each on 16 vCPUs (AMD EPYC, Intel Xeon).", "HSE06 band edges of a bulk crystal in our DFT code, 2 runs (2 to 5 atoms): 5 to 7 s each on 16 vCPUs (AMD EPYC, Intel Xeon).", "r²SCAN+rVV10 relaxation of a slab in our DFT code, 3 runs (40 to 145 atoms): 73 to 948 s each on 16 vCPUs (AMD EPYC, Intel Xeon).", "r²SCAN+rVV10 single point of a slab in our DFT code, 3 runs (40 to 145 atoms): 22 to 240 s each on 16 vCPUs (AMD EPYC, Intel Xeon).", "HSE06 band edges of SrTiO₃, at listed points and over the zone, in our DFT code (5 atoms): 12 s on 16 vCPUs (Intel Xeon).", "HSE06 band edges of PbTe, at listed points and over the zone, in our DFT code (2 atoms): 8 s on 16 vCPUs (AMD EPYC).", "HSE06 band edges of PbTe over the zone, without and with spin–orbit coupling, each started from r²SCAN, in our DFT code (2 atoms): 23 s on 16 vCPUs (Intel Xeon)."]}